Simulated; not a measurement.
{"film": "amorphous In–Ga–Zn oxide (In:Ga:Zn = 3:1:2)", "defect": "an oxygen vacancy", "series": "Oxygen vacancies in amorphous In–Ga–Zn oxide (In:Ga:Zn = 3:1:2), from site to site", "method": "Plane-wave PAW DFT in our DFT code, at the one k-point (¼, ¼, ¼) and at the film's own fixed lattice. r²SCAN found the structures, with the middle of a smooth cutoff at 330 eV in the searches and then at 540 eV. HSE06, DD-PBE0 and HISS are single points at those structures, at 510 eV. DD-PBE0 has 1/ε∞ = 0.26 of exact exchange, by the film's calculated ε∞, and HISS is a double range-separated hybrid. An even number of electrons was relaxed without spin, and then tested for a lower magnetic state in r²SCAN, but in the hybrids only at saddles with a narrow gap. \"HSE06, relaxed\" is no single point, but has each structure converged again in HSE06. At each charge DFT relaxed starting structures about the site, and for a full shell that stayed there a learned potential proposed more. The lowest form at the site was taken, which needn't be the lowest in the cell. Where hops were searched, it then settled, step by step, into any lower minimum that it reaches with its electrons kept, either over less than 0.2 eV or, if that minimum is no hop away, by a way no higher than its lowest hop. Values are for the settled form unless they say otherwise. A vacancy lies at that O site of the perfect film which is left over when all O are matched to those by the least movement, so it can move while trapped electrons stay on some of the same metals. An ionised one often settles at another site, and its main level then includes that move. Annealing, which wasn't done, would let an ionised one find lower sites and the glass close up further about it, and so raise its levels. A hop moves an O or H by over 1.5 Å to another site, or changes what an H is bonded to. It keeps any trapped electrons at every minimum and saddle on its way, and in r²SCAN has a barrier back of at least 0.15 eV. Its barrier is r²SCAN's highest saddle over the start, with no zero-point energy or correction for images. Where it has several, those within 0.1 eV of that one were tested too, and some lower ones, as where its prefactor is large. Its rate adds the waiting time over any of them that lengthens the wait by a quarter or more in some method. An untested one may still be the slowest. A rate is along that one way, and counts no time in any minimum but the start. A hop's end may fall further. A single hop may be undone, so these aren't the activation energies of diffusion. Climbing-image nudged elastic bands (NEBs) ran towards the likeliest neighbouring minima. A saddle was sought at each hump, and any that converged was relaxed down both sides, until saddles, or NEBs with no hump, joined the two ends, or a few rounds had run. The lowest hops found are given, with each sort of end in turn. Rates are from harmonic transition-state theory with quantum modes and no thermal expansion, times Skodje and Truhlar's tunnelling factor for a parabolic barrier. A prefactor is one saddle's rate divided by exp(−barrier/kT), so it includes the zero-point energy, which the barrier leaves out. Every method's rate has r²SCAN's prefactor, in which any other mode within 15 cm⁻¹ of zero counts as 15. The modes are the whole cell's, at the lower cutoff. Structures and charges are r²SCAN's. In, Ga and Zn count as bonded to O within 2.65, 2.35 and 2.5 Å, and to H within 2.45, 2.2 and 2.25. A bond to O is broken or made if it passes that by 0.15 Å on both sides. Coordinates are in Å from the O, the vacant site, the H or the middle of two H.", "film's_making": "The film is modelled by 7 cubic, periodic and stoichiometric cells of 168 atoms, with no surface and no hydrogen of their own. A learned potential cooled each from a melt, at 10 K/ps from 1,900 to 700 K, at no pressure. 1 more of this film's cells was dropped for beginning to crystallise. r²SCAN relaxed the cells to zero pressure, though a cube keeps a shear stress of about 1 GPa, and aged them: it put a vacancy (neutral, and +2) or a proton at each O, or a hydride beside each metal atom, relaxed, undid that and relaxed again, and kept any form that was over 0.04 eV lower with no O–O or metal–metal bond. A wider search can still find lower ones. A sputtered or ALD film isn't made so, and its structure may differ.", "known_errors": "At 34 sites r²SCAN's search was repeated with twice the effort and another seed. Of their 50 lowest barriers, 37 stayed within 0.05 eV. The rest moved by a median of 24%, and three several-fold, mostly as the defect began in another form. At the full cutoff and with opposite finite differences, 12 hops' r²SCAN prefactors moved by 0.08 of a decade (root mean square; 20%), but the harmonic approximation itself wasn't tested. Converged again in cells eight times as large, in r²SCAN at the lower cutoff, 61 barriers moved by 0.10 eV (root mean square; 12% of their mean), and most where the defect rearranges the film widely. Nine more had saddles whose filled level lay over r²SCAN's conduction edge or within 0.3 eV of it, and at least four of those ionised. Even with their electrons kept at the defect, the nine fell by 25% on average (17% in HSE06 at those structures), and two by over 75%. At the same structures, 31 r²SCAN barriers differed in VASP by 0.05 eV (root mean square; 6%). Against the RPA at the same structures, 36 barriers of defects with H were on average 12% lower in r²SCAN, and 7 to 8% in HSE06 and DD-PBE0, while HISS's scattered by 12%. For 24 of bare vacancies, the root mean square difference was 5% in HSE06 and DD-PBE0, 10% in r²SCAN and 14% in HISS. ", "lab_check": "We found no measured barrier or rate that is known to be this defect's, so these values are unchecked. Models of films' anneals and transistors' drift that were built on like calculations have missed their tests against measurements.", "cell": {"atoms": "In36 Ga12 Zn24 O96", "side_Å": 12.86, "film's_density_g/cm³": 6.19}, "site": "cell 6, site 99 (In2Zn2), an O that was chosen at random, apart from its cell's others", "charges": [{"charge": "+2", "start": {"vacant_O_site_in_the_perfect_film,_which_isn't_the_chosen_one": {"its_metals_(and_how_many_O_each_has)": "Zn at 1.96 Å (5 O), In at 2.10 Å (6 O), In at 2.22 Å (6 O)", "Bader_charge_e": -1.29, "electron's_potential_energy_over_the_mean_at_O_eV": 0.98}}, "search": "12 relaxations at neighbouring places, 12 NEBs and 9 saddles", "hops": [{"hop": "the vacancy moves", "saddles_on_the_way": 3, "at_the_highest": "a rearrangement on the way", "film's_change": {"furthest_move": "O by 2.95 Å", "move_over_0.5_Å": "3 O and 1 Zn", "bonds_broken": "3 In–O, 1 Ga–O and 3 Zn–O", "bonds_made": "4 In–O and 3 Zn–O"}, "saddle": {"its_unstable_mode_moves_most": "O", "moving_O's_metals": "Zn at 1.97 Å (4 O), Ga at 2.00 Å (5 O), In at 2.07 Å (5 O), Zn at 2.39 Å (5 O)", "atoms_within_3.5_Å_of_the_moving_O_xyz": "O 0.00 0.00 0.00; Zn -1.53 0.30 1.20; Ga 1.08 -1.37 0.98; In 1.07 0.37 -1.73; Zn 1.16 1.54 1.42; O 2.30 -0.89 -0.45; O -0.57 -2.35 1.05; O -0.77 2.14 1.36; O 1.29 -0.27 2.47; O -1.94 -0.87 -2.12; In -1.38 -2.51 -0.95; In -0.96 3.02 -0.68; O 0.65 2.50 -2.03; O -3.33 0.00 0.53; O 3.08 1.35 0.94", "imaginary_wavenumber_cm⁻¹": 91}, "end": {"metals_about_the_emptied_site": "InGa2"}, "end_over_the_start_eV": {"r²SCAN": -0.02, "HSE06": 0.02, "DD-PBE0": 0.02, "HISS": 0.03, "HSE06, relaxed": 0.02}, "barrier_eV": {"r²SCAN": 0.62, "HSE06": 0.7, "DD-PBE0": 0.71, "HISS": 0.87, "HSE06, relaxed": 0.72}, "barrier's_range_across_methods": {"eV": 0.25, "percent_of_their_mean": 34}, "zero-point_change_eV": -0.06, "rates": {"100 °C": {"prefactor_THz": 7.5, "log10_of_the_rate_per_second": {"r²SCAN": 4.4, "HSE06": 3.4, "DD-PBE0": 3.3, "HISS": 1.1, "HSE06, relaxed": 3.1}, "range_in_decades": 3.3}, "250 °C": {"prefactor_THz": 5.9, "log10_of_the_rate_per_second": {"r²SCAN": 6.8, "HSE06": 6.1, "DD-PBE0": 5.9, "HISS": 4.4, "HSE06, relaxed": 5.8}, "range_in_decades": 2.4}, "400 °C": {"prefactor_THz": 5.4, "log10_of_the_rate_per_second": {"r²SCAN": 8.1, "HSE06": 7.5, "DD-PBE0": 7.4, "HISS": 6.2, "HSE06, relaxed": 7.3}, "range_in_decades": 1.8}}}, {"hop": "the vacancy moves", "saddles_on_the_way": 1, "film's_change": {"furthest_move": "O by 2.56 Å", "move_over_0.5_Å": "2 O, 1 Ga and 1 Zn", "bonds_broken": "1 In–O, 1 Ga–O and 1 Zn–O", "bonds_made": "1 In–O, 1 Ga–O and 2 Zn–O"}, "saddle": {"its_unstable_mode_moves_most": "Ga", "moving_O's_metals": "Zn at 2.08 Å (5 O), In at 2.12 Å (5 O), In at 2.24 Å (6 O)", "atoms_within_3.5_Å_of_the_moving_O_xyz": "O 0.00 0.00 0.00; Zn 0.74 -1.55 -1.17; In -1.56 0.33 -1.39; In 1.56 1.32 0.90; Ga -0.94 -1.80 1.56; O 0.60 -2.41 0.81; O -1.09 -1.73 -2.00; O 0.11 1.77 2.34; O -0.43 1.90 -2.34; O 2.05 -0.49 -2.47; O 2.14 -0.34 2.48; O -1.16 -0.84 3.12", "imaginary_wavenumber_cm⁻¹": 122}, "end": {"metals_about_the_emptied_site": "In2Ga"}, "end_over_the_start_eV": {"r²SCAN": 0.61, "HSE06": 0.68, "DD-PBE0": 0.68, "HISS": 0.72, "HSE06, relaxed": 0.69}, "barrier_eV": {"r²SCAN": 0.77, "HSE06": 0.9, "DD-PBE0": 0.91, "HISS": 1.03, "HSE06, relaxed": 0.91}, "barrier's_range_across_methods": {"eV": 0.27, "percent_of_their_mean": 30}, "zero-point_change_eV": -0.06, "rates": {"100 °C": {"prefactor_THz": 69.0, "log10_of_the_rate_per_second": {"r²SCAN": 3.5, "HSE06": 1.7, "DD-PBE0": 1.6, "HISS": -0.1, "HSE06, relaxed": 1.5}, "range_in_decades": 3.6}, "250 °C": {"prefactor_THz": 57.0, "log10_of_the_rate_per_second": {"r²SCAN": 6.4, "HSE06": 5.1, "DD-PBE0": 5.0, "HISS": 3.8, "HSE06, relaxed": 4.9}, "range_in_decades": 2.6}, "400 °C": {"prefactor_THz": 53.0, "log10_of_the_rate_per_second": {"r²SCAN": 8.0, "HSE06": 7.0, "DD-PBE0": 6.9, "HISS": 6.0, "HSE06, relaxed": 6.9}, "range_in_decades": 2.0}}}, {"hop": "the vacancy moves", "saddles_on_the_way": 1, "film's_change": {"furthest_move": "O by 3.33 Å", "move_over_0.5_Å": "1 O, 1 Zn and 1 In", "bonds_broken": "4 Zn–O", "bonds_made": "1 In–O and 3 Zn–O"}, "saddle": {"its_unstable_mode_moves_most": "O", "moving_O's_metals": "Zn at 1.98 Å (5 O), In at 2.01 Å (5 O), In at 2.56 Å (6 O)", "atoms_within_3.5_Å_of_the_moving_O_xyz": "O 0.00 0.00 0.00; Zn -0.82 1.71 -0.60; In 0.82 -0.24 1.82; O -1.67 0.34 -1.77; In 0.23 -0.35 -2.53; O 2.61 0.04 0.55; Zn 2.29 1.45 -0.82; O 0.78 1.67 -2.14; O 1.07 -2.17 -1.67; Zn 2.48 -1.66 -0.38; In -2.76 -1.22 -0.83; O -0.82 0.30 3.08; O -2.34 2.14 0.72; Zn -0.24 -3.26 -0.60", "imaginary_wavenumber_cm⁻¹": 49}, "end": {"metals_about_the_emptied_site": "InZn3"}, "end_over_the_start_eV": {"r²SCAN": 0.92, "HSE06": 1.03, "DD-PBE0": 1.04, "HISS": 1.18, "HSE06, relaxed": 1.05}, "barrier_eV": {"r²SCAN": 1.45, "HSE06": 1.51, "DD-PBE0": 1.52, "HISS": 1.64}, "barrier's_range_across_methods": {"eV": 0.19, "percent_of_their_mean": 12}, "zero-point_change_eV": -0.02, "rates": {"100 °C": {"prefactor_THz": 17.0, "log10_of_the_rate_per_second": {"r²SCAN": -6.4, "HSE06": -7.2, "DD-PBE0": -7.3, "HISS": -8.9}, "range_in_decades": 2.6}, "250 °C": {"prefactor_THz": 16.0, "log10_of_the_rate_per_second": {"r²SCAN": -0.8, "HSE06": -1.3, "DD-PBE0": -1.4, "HISS": -2.6}, "range_in_decades": 1.8}, "400 °C": {"prefactor_THz": 16.0, "log10_of_the_rate_per_second": {"r²SCAN": 2.3, "HSE06": 1.9, "DD-PBE0": 1.8, "HISS": 0.9}, "range_in_decades": 1.4}}, "notes": ["At the saddle, relaxing in HSE06 led to another structure, with a move of 0.6 Å, so that has no value."]}]}], "note_on_the_runs": "A run of rough relaxations has up to four, with the time of all and the steps of the longest.", "run_times": ["rough r²SCAN relaxations of a search, in our DFT code, 7 runs (167 atoms): 281 to 447 s each on 8 vCPUs (AMD EPYC).", "rough r²SCAN bands, with their saddles and descents, in our DFT code, 23 runs (167 atoms): 165 to 1,723 s each on 8 vCPUs (AMD EPYC).", "r²SCAN saddle search and single point, in our DFT code, 3 runs (167 atoms): 244 to 303 s each on 8 vCPUs (AMD EPYC).", "single points in HSE06, DD-PBE0, HISS, with the search for lower states, in our DFT code, 6 runs (167 atoms): 40 to 53 s each on one H200.", "HSE06 saddle search and single point, in our DFT code, 2 runs (167 atoms): 28 to 57 s each on one H200.", "r²SCAN relaxation and single point, in our DFT code, 4 runs (167 atoms): 176 to 278 s each on 8 vCPUs (AMD EPYC).", "HSE06 relaxation and single point, in our DFT code, 3 runs (167 atoms): 20 to 25 s each on one H200.", "the whole cell's rough r²SCAN force constants, by finite differences, in our DFT code, 4 runs (167 atoms): 170 to 210 s each on one H200.", "HSE06 saddle search and single point, in our DFT code (167 atoms): 36 s on one H100."]}